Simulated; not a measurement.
{"material": "I4₁/amd Mg₂NF(101) on I-42d MgGeP₂(110)", "family": "junctions of semiconductors and insulators", "design": {"substrate": "MgGeP2", "film": "Mg2NF", "fit": 1}, "method": "One abrupt interface between two stoichiometric slabs in vacuum, at 0 K, with the film strained to the substrate. Indices are on the axes of each space group's standard setting. Each crystal was relaxed beforehand in r²SCAN+rVV10 in VASP. The learned potential PET-MAD ranked its faces and endings, and with D3 chose the arrangement, and but for magnetic metals and some other magnets set the film's thinning and inner displacements and each slab's far face, which DFT holds as they are. r²SCAN+rVV10 in our DFT code (PAW, 480 eV, dipole correction) relaxed up to 6 Å on each side of the interface, and the same atoms of each slab alone, for up to three pairs of endings. The values are those of the pair with the highest work of separation less the cost of its two cuts, which is the potential's less what the bare slabs gain in DFT. Band edges are those of the unstrained bulk crystals in HSE06, plus any spin–orbit shift from r²SCAN in VASP, lined up by the atoms' potentials in each slab's middle, and followed to the interface along any field there.", "check_against_measurements": {"summary": "The valence offsets were compared with published measurements on 103 pairs, whatever face was measured, and the conduction offsets on 40, many of them derived from measured gaps. They were 0.91 and 0.93 eV off (root mean square). Half of the valence offsets were within 0.38 eV, but 19 missed by over 1 eV, and the worst by 3.9 eV. Sorted afterwards, those with a face that is said to be made neutral by a partly filled plane, or with a warning of a field, did no better than predicting no change, and those with a gap of over 6 eV were about 1.2 eV off. The work and the dipole are unchecked. About a fifth of the library was added after this comparison: most of its magnets, ordered alloys and semimetals, every crystal of over 24 atoms, and those with Pr, Nd or a noble gas.", "properties": {"valence offset": {"bar": "missed, with a mean error in a change of 0.92 eV, against a bar of 0.35 and 1.76 for predicting no change", "least_change_taken_as_resolved": "0.95 eV"}, "conduction offset": {"bar": "missed, with a mean error in a change of 0.70 eV, against a bar of 0.35 and 1.42 for predicting no change", "least_change_taken_as_resolved": "0.95 eV"}}}, "known_limit": "Our DFT code often warns that a k-mesh, which is shifted off Γ, lacks the crystal's symmetry. For 107 bulk crystals with that warning, the HSE06 gaps were within 0.1 eV of VASP's. Its effect on the slabs is untested.", "warnings": ["Nothing tests how far the two crystals would react in time, or whether this interface could be grown. Other faces, endings or oxygen contents can give very different values."], "caution": "Some of these results are doubtful; see the notes after them.", "substrate": {"formula": "MgGeP2", "space_group": "I-42d", "lattice_lengths_A": [5.746, 5.746, 10.588], "face": "(110)", "cells_in_the_ending": 1, "outer_planes_before_relaxing": "MgGeP₂, MgGeP₂ at 2.2 Å", "on_the_relaxed_bare_face": "each element's outermost atom lies at a depth of 0.0 Å for P, 0.7 Å for Mg and 0.8 Å for Ge", "hse06_gap_eV": 2.09, "r2scan_rvv10_gap_without_spin_orbit_coupling_eV": 1.67, "spin_orbit_coupling_included": true, "bare_ionisation_energy_eV": 5.79, "bare_electron_affinity_eV": 3.71}, "film": {"formula": "Mg2NF", "space_group": "I4_1/amd", "lattice_lengths_A": [4.156, 4.156, 9.986], "face": "(101)", "cells_in_the_ending": 1, "outer_planes_before_relaxing": "MgF, MgN at 1.0 Å, MgN at 1.8 Å, MgF at 2.8 Å", "on_the_relaxed_bare_face": "each element's outermost atom lies at a depth of 0.0 Å for F, 0.4 Å for Mg and 1.1 Å for N", "note": "The lattice lengths are the unstrained crystal's, and the bare levels the strained film's.", "hse06_gap_eV": 3.67, "r2scan_rvv10_gap_without_spin_orbit_coupling_eV": 2.93, "spin_orbit_coupling_included": false, "bare_ionisation_energy_eV": 4.47, "bare_electron_affinity_eV": 0.79}, "fit": "4 cells of Mg₂NF(101) on 2 of MgGeP₂(110), with [010] along [1-10], in 86.0 Å² and 232 atoms; the film is strained by −2.1% and −2.2% in the plane and +1.5% along its normal", "values": {"valence_offset_eV": -1.44, "conduction_offset_eV": 0.14, "work_of_separation_J_per_m2": 1.23, "shortest_distance_across_A": 1.85, "interface_dipole_eV": -2.77, "alignment": "between types I and II, as the two conduction edges are nearly level"}, "standard_errors": {}, "definitions": {"valence_offset_eV": "The film's valence edge less the substrate's.", "conduction_offset_eV": "The film's conduction edge less the substrate's.", "work_of_separation_J_per_m2": "The energy to part the interface into two relaxed slabs, with the film still strained.", "shortest_distance_across_A": "The shortest distance between an atom of the substrate and one of the film.", "interface_dipole_eV": "How far joining raises the film's levels against the substrate's, from where a common vacuum level puts them."}, "search": ["the learned potential PET-MAD, with D3's dispersion, relaxed 32 placings, and has a work of separation of 1.31 J/m² for this one", "MgGeP₂ ends, before relaxing and in one cell of its face, in MgGeP₂, MgGeP₂ at 2.2 Å", "Mg₂NF ends, before relaxing and in one cell of its face, in MgF, MgN at 1.0 Å, MgN at 1.8 Å, MgF at 2.8 Å"], "other_endings": [], "bonding": "shortest distance across 1.85 Å (N–P, the film's atom first); contacts within 1.17 times their covalent radii and 0.7 Å of both atoms' shortest: N–P 1.2 per nm² at 1.85 Å, N–Ge 1.2 per nm² at 1.94 Å, N–Mg 2.3 per nm² at 2.17–2.36 Å, Mg–P 4.6 per nm² at 2.43–2.58 Å, Mg–Mg 2.3 per nm² at 2.83–2.90 Å", "structure": {"cell_A": [[4.947, 6.446, 0.0], [-8.399, 6.446, 0.0], [0.0, 0.0, 50.4]], "symbols": "P Mg Ge P P Mg Ge P P Mg Ge P P Mg Ge P P Mg Ge P P Mg Ge P P Mg Ge P P Mg Ge P P Mg Ge P P Mg Ge P P Mg Ge P P Mg Ge P P Mg Ge P P Mg Ge P P Mg Ge P P Mg Ge P P Mg Ge P P Mg Ge P F Mg N Mg Mg N Mg F F Mg N Mg Mg N Mg F F Mg N Mg Mg N Mg F F Mg N Mg Mg N Mg F F Mg N Mg Mg N Mg F F Mg N Mg Mg N Mg F F Mg N Mg Mg N Mg F F Mg N Mg Mg N Mg F F Mg N Mg Mg N Mg F F Mg N Mg Mg N Mg F F Mg N Mg Mg N Mg F F Mg N Mg Mg N Mg F F Mg N Mg Mg N Mg F F Mg N Mg Mg N Mg F F Mg N Mg Mg N Mg F F Mg N Mg Mg N Mg F F Mg N Mg Mg N Mg F F Mg N Mg Mg N Mg F F Mg N Mg Mg N Mg F F Mg N Mg Mg N Mg F", "substrate_atoms": 72, "positions_from_the_learned_potential_A": [[-3.56, 10.29, 6.84], [-1.49, 6.23, 7.52], [-5.46, 9.53, 7.64], [-5.83, 7.29, 7.21], [1.49, 4.1, 9.1], [-0.88, 3.23, 9.15], [1.64, 6.43, 9.23], [-2.83, 7.17, 9.41], [-6.16, 7.14, 11.16], [2.47, 3.22, 11.3], [-1.7, 6.44, 11.31], [-3.54, 10.56, 11.38], [-2.7, 7.35, 13.2], [1.61, 6.45, 13.32], [-0.86, 3.22, 13.32], [1.35, 3.93, 13.45], [-3.71, 10.38, 15.23], [-1.73, 6.45, 15.36], [-5.93, 9.67, 15.36], [-6.04, 7.35, 15.48], [1.5, 4.13, 17.27], [-0.86, 3.22, 17.39], [1.61, 6.45, 17.39], [-2.85, 7.15, 17.51], [-6.17, 7.16, 19.24], [-5.9, 9.69, 19.39], [-1.74, 6.4, 19.43], [-3.49, 10.54, 19.59], [-2.6, 7.3, 21.41], [1.71, 6.5, 21.27], [-0.87, 3.2, 21.32], [1.26, 4.01, 21.46], [-4.13, 9.84, 23.3], [4.38, 5.88, 23.73], [-6.01, 8.72, 22.51], [-7.21, 7.86, 24.3], [-1.84, 3.84, 6.84], [-3.21, 12.67, 7.52], [-3.73, 3.09, 7.64], [0.84, 7.29, 7.21], [-5.18, 4.1, 9.1], [-2.6, 9.67, 9.15], [-5.04, 6.43, 9.23], [3.84, 7.17, 9.41], [0.51, 7.14, 11.16], [0.74, 9.67, 11.3], [-8.38, 6.44, 11.31], [-1.82, 4.12, 11.38], [-0.98, 0.9, 13.2], [-5.06, 6.45, 13.32], [-2.59, 9.67, 13.32], [-0.38, 10.38, 13.45], [-1.99, 3.93, 15.23], [-8.4, 6.45, 15.36], [-4.2, 3.22, 15.36], [0.64, 7.35, 15.48], [-5.18, 4.13, 17.27], [-2.59, 9.67, 17.39], [-5.06, 6.45, 17.39], [3.82, 7.15, 17.51], [0.43, 7.22, 19.26], [0.51, 9.8, 19.64], [-3.42, 12.87, 19.42], [-2.0, 4.07, 19.49], [-0.82, 0.82, 21.4], [-5.05, 6.57, 21.38], [-2.62, 9.61, 21.55], [-0.53, 10.64, 22.1], [-1.82, 4.12, 23.23], [-1.37, 6.59, 23.61], [-3.89, 3.26, 23.67], [0.91, 7.49, 23.37], [1.84, 6.77, 43.56], [0.42, 5.3, 43.24], [-3.98, 11.24, 42.46], [-5.44, 9.79, 42.39], [2.89, 5.96, 41.8], [1.38, 4.56, 41.57], [-3.11, 10.57, 40.65], [-4.67, 9.21, 40.47], [3.35, 5.61, 39.62], [1.84, 4.21, 39.48], [-2.64, 10.21, 38.62], [-4.15, 8.8, 38.46], [-4.18, 11.39, 37.78], [-5.68, 9.98, 37.63], [1.19, 4.71, 36.81], [2.14, 6.54, 36.65], [-3.79, 11.09, 35.71], [-5.31, 9.7, 35.55], [1.56, 4.43, 34.73], [2.53, 6.24, 34.58], [-2.94, 10.44, 33.88], [-4.44, 9.03, 33.73], [2.43, 3.76, 32.91], [3.38, 5.59, 32.75], [-2.55, 10.14, 31.82], [-4.07, 8.75, 31.65], [-5.6, 9.92, 30.84], [3.77, 5.29, 30.68], [1.28, 4.64, 30.03], [2.23, 6.47, 29.84], [-4.72, 9.26, 28.96], [-3.84, 11.14, 28.79], [1.85, 4.19, 27.93], [2.69, 6.07, 27.83], [-4.22, 8.88, 26.91], [-3.21, 10.66, 26.69], [2.65, 3.67, 25.91], [3.67, 5.45, 25.86], [2.06, 6.57, 25.3], [-1.57, 1.7, 25.45], [-3.6, 8.38, 43.56], [-5.02, 6.91, 43.24], [-1.02, 6.4, 42.46], [-2.47, 4.96, 42.39], [-2.55, 7.58, 41.8], [-4.06, 6.17, 41.57], [-0.14, 5.73, 40.65], [-1.71, 4.37, 40.47], [-2.09, 7.22, 39.62], [-3.59, 5.82, 39.48], [0.32, 5.38, 38.62], [-1.18, 3.97, 38.46], [-1.22, 6.56, 37.78], [-2.72, 5.15, 37.63], [-4.25, 6.32, 36.81], [-3.29, 8.15, 36.65], [-0.83, 6.26, 35.71], [-2.34, 4.86, 35.55], [-3.88, 6.04, 34.73], [-2.9, 7.85, 34.58], [0.02, 5.6, 33.88], [-1.48, 4.2, 33.73], [-3.01, 5.37, 32.91], [-2.05, 7.2, 32.75], [0.41, 5.31, 31.82], [-1.1, 3.91, 31.65], [-2.64, 5.09, 30.84], [-1.66, 6.9, 30.68], [-4.17, 6.27, 30.02], [-3.2, 8.08, 29.82], [-1.78, 4.43, 28.98], [-0.99, 6.36, 28.73], [-3.67, 5.83, 27.82], [-2.68, 7.69, 27.77], [-1.3, 4.05, 26.95], [-0.32, 5.84, 26.69], [-2.85, 5.25, 25.9], [-1.8, 6.98, 25.69], [-3.34, 8.24, 25.14], [-1.96, 9.81, 25.3], [-0.63, 3.55, 43.56], [-2.06, 2.08, 43.24], [-6.45, 8.01, 42.46], [-7.91, 6.57, 42.39], [0.42, 2.74, 41.8], [-1.09, 1.34, 41.57], [-5.58, 7.34, 40.65], [-7.15, 5.99, 40.47], [0.88, 2.39, 39.62], [-0.63, 0.98, 39.48], [-5.12, 6.99, 38.62], [-6.62, 5.58, 38.46], [-6.65, 8.17, 37.78], [-8.15, 6.76, 37.63], [-1.29, 1.49, 36.81], [-0.33, 3.32, 36.65], [-6.26, 7.87, 35.71], [-7.78, 6.47, 35.55], [-0.91, 1.2, 34.73], [0.06, 3.02, 34.58], [-5.41, 7.22, 33.88], [-6.91, 5.81, 33.73], [-0.05, 0.54, 32.91], [0.91, 2.37, 32.75], [-5.02, 6.92, 31.82], [-6.54, 5.52, 31.65], [-8.07, 6.7, 30.84], [1.3, 2.07, 30.68], [-1.2, 1.42, 30.02], [-0.25, 3.26, 29.84], [-7.18, 6.02, 29.01], [-6.31, 7.91, 28.78], [-0.63, 1.03, 28.02], [0.24, 2.93, 27.83], [-6.67, 5.64, 26.96], [-5.63, 7.41, 26.74], [0.11, 0.39, 26.29], [1.2, 2.13, 25.93], [-0.42, 3.31, 25.16], [0.92, 4.85, 25.29], [-6.07, 5.16, 43.56], [-2.55, 10.14, 43.24], [-3.49, 3.18, 42.46], [0.0, 8.18, 42.39], [-5.02, 4.35, 41.8], [-1.58, 9.4, 41.57], [-2.62, 2.51, 40.65], [0.76, 7.6, 40.47], [-4.56, 4.0, 39.62], [-1.12, 9.04, 39.48], [-2.15, 2.16, 38.62], [1.29, 7.19, 38.46], [-3.69, 3.33, 37.78], [-0.24, 8.37, 37.63], [-1.78, 9.55, 36.81], [-5.77, 4.93, 36.65], [-3.3, 3.03, 35.71], [0.13, 8.09, 35.55], [-1.4, 9.26, 34.73], [-5.38, 4.63, 34.58], [-2.45, 2.38, 33.88], [1.0, 7.42, 33.73], [-0.54, 8.6, 32.91], [-4.53, 3.98, 32.75], [-2.06, 2.08, 31.82], [1.37, 7.13, 31.65], [-0.16, 8.31, 30.84], [-4.14, 3.68, 30.68], [-1.7, 9.48, 30.02], [-5.67, 4.85, 29.86], [0.68, 7.64, 28.98], [-3.49, 3.18, 28.67], [-1.14, 9.08, 27.86], [-5.21, 4.47, 27.86], [1.15, 7.27, 26.99], [-2.77, 2.61, 26.73], [-0.37, 8.42, 25.86], [-4.21, 3.73, 25.52], [-5.84, 5.05, 25.07], [-4.51, 6.54, 25.15]], "relaxed_positions_A": [[-3.56, 10.29, 6.84], [-1.49, 6.23, 7.52], [-5.46, 9.53, 7.64], [-5.83, 7.29, 7.21], [1.49, 4.1, 9.1], [-0.88, 3.23, 9.15], [1.64, 6.43, 9.23], [-2.83, 7.17, 9.41], [-6.16, 7.14, 11.16], [2.47, 3.22, 11.3], [-1.7, 6.44, 11.31], [-3.54, 10.56, 11.38], [-2.7, 7.35, 13.2], [1.61, 6.45, 13.32], [-0.86, 3.22, 13.32], [1.35, 3.93, 13.45], [-3.71, 10.38, 15.23], [-1.73, 6.45, 15.36], [-5.93, 9.67, 15.36], [-6.04, 7.35, 15.48], [1.5, 4.13, 17.27], [-0.86, 3.22, 17.39], [1.61, 6.45, 17.39], [-2.85, 7.15, 17.51], [-6.19, 7.16, 19.25], [-5.92, 9.69, 19.4], [-1.74, 6.39, 19.44], [-3.5, 10.53, 19.58], [-2.59, 7.29, 21.43], [1.68, 6.5, 21.26], [-0.86, 3.19, 21.32], [1.26, 4.02, 21.49], [-4.06, 9.88, 23.31], [4.4, 5.94, 23.71], [-5.97, 8.76, 22.56], [-7.09, 7.81, 24.35], [-1.84, 3.84, 6.84], [-3.21, 12.67, 7.52], [-3.73, 3.09, 7.64], [0.84, 7.29, 7.21], [-5.18, 4.1, 9.1], [-2.6, 9.67, 9.15], [-5.04, 6.43, 9.23], [3.84, 7.17, 9.41], [0.51, 7.14, 11.16], [0.74, 9.67, 11.3], [-8.38, 6.44, 11.31], [-1.82, 4.12, 11.38], [-0.98, 0.9, 13.2], [-5.06, 6.45, 13.32], [-2.59, 9.67, 13.32], [-0.38, 10.38, 13.45], [-1.99, 3.93, 15.23], [-8.4, 6.45, 15.36], [-4.2, 3.22, 15.36], [0.64, 7.35, 15.48], [-5.18, 4.13, 17.27], [-2.59, 9.67, 17.39], [-5.06, 6.45, 17.39], [3.82, 7.15, 17.51], [0.42, 7.23, 19.25], [0.52, 9.8, 19.62], [-3.44, 12.86, 19.42], [-2.0, 4.06, 19.48], [-0.86, 0.81, 21.4], [-5.04, 6.59, 21.39], [-2.59, 9.61, 21.54], [-0.49, 10.64, 22.07], [-1.8, 4.11, 23.24], [-1.35, 6.58, 23.62], [-3.89, 3.28, 23.69], [0.92, 7.5, 23.39], [1.85, 6.77, 43.6], [0.43, 5.3, 43.28], [-3.97, 11.23, 42.5], [-5.43, 9.79, 42.43], [2.9, 5.96, 41.84], [1.39, 4.56, 41.61], [-3.1, 10.56, 40.69], [-4.67, 9.21, 40.51], [3.36, 5.61, 39.66], [1.85, 4.2, 39.52], [-2.64, 10.21, 38.66], [-4.14, 8.8, 38.5], [-4.17, 11.39, 37.82], [-5.67, 9.98, 37.67], [1.2, 4.71, 36.85], [2.15, 6.54, 36.69], [-3.78, 11.09, 35.75], [-5.3, 9.69, 35.59], [1.57, 4.42, 34.77], [2.54, 6.24, 34.62], [-2.93, 10.44, 33.92], [-4.43, 9.03, 33.77], [2.44, 3.76, 32.95], [3.39, 5.58, 32.79], [-2.54, 10.14, 31.86], [-4.06, 8.74, 31.69], [-5.59, 9.92, 30.87], [3.78, 5.29, 30.72], [1.28, 4.64, 30.05], [2.23, 6.47, 29.88], [-4.71, 9.26, 28.98], [-3.84, 11.15, 28.83], [1.86, 4.19, 27.99], [2.71, 6.07, 27.86], [-4.2, 8.88, 26.95], [-3.2, 10.66, 26.7], [2.66, 3.65, 25.91], [3.68, 5.44, 25.89], [2.08, 6.56, 25.31], [-1.55, 1.68, 25.49], [-3.59, 8.38, 43.6], [-5.01, 6.91, 43.28], [-1.01, 6.4, 42.5], [-2.47, 4.96, 42.43], [-2.54, 7.57, 41.84], [-4.05, 6.17, 41.61], [-0.13, 5.73, 40.69], [-1.7, 4.37, 40.51], [-2.08, 7.22, 39.66], [-3.58, 5.82, 39.52], [0.33, 5.38, 38.66], [-1.17, 3.97, 38.5], [-1.21, 6.55, 37.82], [-2.71, 5.15, 37.67], [-4.24, 6.32, 36.85], [-3.29, 8.15, 36.69], [-0.82, 6.25, 35.75], [-2.34, 4.86, 35.59], [-3.87, 6.03, 34.77], [-2.9, 7.85, 34.62], [0.03, 5.6, 33.92], [-1.47, 4.19, 33.77], [-3.0, 5.37, 32.95], [-2.05, 7.2, 32.79], [0.42, 5.3, 31.86], [-1.1, 3.91, 31.69], [-2.63, 5.08, 30.87], [-1.66, 6.9, 30.72], [-4.16, 6.27, 30.03], [-3.19, 8.08, 29.86], [-1.78, 4.44, 28.99], [-0.99, 6.37, 28.77], [-3.65, 5.82, 27.88], [-2.67, 7.69, 27.79], [-1.3, 4.05, 26.97], [-0.3, 5.83, 26.7], [-2.83, 5.25, 25.93], [-1.78, 6.97, 25.72], [-3.32, 8.24, 25.16], [-1.94, 9.81, 25.33], [-0.62, 3.54, 43.6], [-2.05, 2.07, 43.28], [-6.45, 8.01, 42.5], [-7.9, 6.57, 42.43], [0.42, 2.74, 41.84], [-1.09, 1.34, 41.61], [-5.57, 7.34, 40.69], [-7.14, 5.98, 40.51], [0.89, 2.39, 39.66], [-0.62, 0.98, 39.52], [-5.11, 6.99, 38.66], [-6.61, 5.58, 38.5], [-6.64, 8.16, 37.82], [-8.15, 6.76, 37.67], [-1.28, 1.49, 36.85], [-0.32, 3.31, 36.69], [-6.25, 7.87, 35.75], [-7.77, 6.47, 35.59], [-0.91, 1.2, 34.77], [0.07, 3.02, 34.62], [-5.4, 7.21, 33.92], [-6.91, 5.8, 33.77], [-0.04, 0.53, 32.95], [0.92, 2.36, 32.79], [-5.01, 6.91, 31.86], [-6.53, 5.52, 31.69], [-8.06, 6.69, 30.87], [1.31, 2.06, 30.72], [-1.19, 1.42, 30.05], [-0.24, 3.26, 29.87], [-7.18, 6.02, 29.03], [-6.28, 7.9, 28.85], [-0.61, 1.0, 28.07], [0.25, 2.93, 27.84], [-6.66, 5.64, 27.0], [-5.63, 7.42, 26.77], [0.09, 0.41, 26.31], [1.2, 2.15, 26.02], [-0.38, 3.28, 25.15], [0.93, 4.84, 25.31], [-6.06, 5.15, 43.6], [-2.54, 10.13, 43.28], [-3.48, 3.17, 42.5], [0.01, 8.18, 42.43], [-5.01, 4.35, 41.84], [-1.57, 9.39, 41.61], [-2.61, 2.5, 40.69], [0.77, 7.59, 40.51], [-4.55, 4.0, 39.66], [-1.11, 9.04, 39.52], [-2.15, 2.15, 38.66], [1.3, 7.19, 38.5], [-3.68, 3.33, 37.82], [-0.24, 8.37, 37.67], [-1.77, 9.54, 36.85], [-5.76, 4.93, 36.69], [-3.29, 3.03, 35.75], [0.14, 8.08, 35.59], [-1.39, 9.26, 34.77], [-5.37, 4.63, 34.62], [-2.44, 2.38, 33.92], [1.0, 7.42, 33.77], [-0.53, 8.59, 32.95], [-4.52, 3.97, 32.79], [-2.05, 2.08, 31.86], [1.38, 7.13, 31.69], [-0.15, 8.31, 30.87], [-4.13, 3.67, 30.72], [-1.69, 9.48, 30.03], [-5.67, 4.85, 29.89], [0.68, 7.64, 29.0], [-3.49, 3.19, 28.7], [-1.11, 9.07, 27.92], [-5.2, 4.47, 27.88], [1.16, 7.27, 27.02], [-2.76, 2.61, 26.74], [-0.35, 8.42, 25.87], [-4.2, 3.73, 25.55], [-5.83, 5.08, 25.09], [-4.44, 6.51, 25.24]], "largest_force_eV_per_A": 0.057}, "notes_on_the_results": {"warnings": ["In the slab of Mg₂NF, the elements' potentials have shifted from the bulk's by amounts that differ by 0.27 eV, and their mean places its edges.", "The joined cell has rearranged, moving an atom of P in MgGeP₂ by 1.4 Å, and another search could end elsewhere."]}, "run_times": ["structure search with the learned potential PET-MAD and D3 (232 atoms): 396 s on 16 vCPUs (Intel Xeon).", "r²SCAN+rVV10 potentials and edges of a bulk crystal in our DFT code, 2 runs (8 atoms): 4 to 5 s each on 16 vCPUs (AMD EPYC).", "HSE06 band edges of a bulk crystal in our DFT code, 2 runs (8 atoms): 4 to 10 s each on 16 vCPUs (AMD EPYC).", "r²SCAN+rVV10 relaxation of a slab in our DFT code, 3 runs (72 to 232 atoms): 54 to 1,142 s each on 16 vCPUs (AMD EPYC, Intel Xeon).", "r²SCAN+rVV10 single point of a slab in our DFT code, 3 runs (72 to 232 atoms): 48 to 433 s each on 16 vCPUs (AMD EPYC, Intel Xeon)."]}